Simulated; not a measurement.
{"property": "nucleation of a metal on a surface: a small cluster, flat against heaped", "metal": "Ta", "atoms": 3, "substrate": "bare RuAl(110)", "series": ["Ta clusters on bare RuAl(110), by the number of atoms", "Clusters of 3 atoms on bare RuAl(110), by the metal", "Clusters of 3 Ta atoms, by the substrate"], "slab": "The slab was cut from the bulk crystal, with 4 atomic layers. The lowest 2 are held at the bulk's places. Its cell has 64 atoms. In r²SCAN+rVV10 this slab is slightly lower with weak magnetic moments, which may be an artefact of the functional.", "method": "Plane-wave PAW DFT, with a dipole correction, a 3×3 k-mesh and 0.15 eV of Gaussian smearing, from which the energies are extrapolated to none. PBEsol (cutoff 420 eV) chose the structures. r²SCAN+rVV10 (450 eV) and RPBE (420 eV) relaxed those again wherever they give a value, with no wider search. All are on r²SCAN+rVV10's lattice. In the DFT code each final energy had a search for lower electronic states with collinear spins, which doesn't try every magnetic order. There is no spin–orbit, zero-point or thermal term, and no vibrations were calculated. The free atom is in each method's lowest state, which needn't be the real atom's.", "search": "The learned potentials PET-MAD-S v1.6.0 and PET-OMat-S v1.0.0 (with D3) and a third one relaxed 370 random, grown and altered starts, and any that split or came within 4.3 Å of its periodic image was dropped. PBEsol at 420 eV on a 2×2 k-mesh shifted off Γ began to relax 9 of their low structures, and went on with 4, of which 2 had the full settings. A potential also chose some of the relaxations' steps, but every structure here ends on DFT's own forces (at most 0.06 eV/Å, or 0.08 in the other relaxed methods).", "definitions": "A cluster is heaped if an atom sits on top of others, or stands over 1.2 Å above one and clearly further from the slab, so an upright one counts. Any other is called flat, and can be tilted, puckered or even three-dimensional. Either may be a saddle. One under which a bond of the slab has parted counts apart, as reacted. Reactions, alloying and defects weren't searched for. But for their difference, the energies are of the lower of flat and heaped, and a positive binding is a gain.", "known_errors": "This method missed our own marks against measurements. In r²SCAN+rVV10, dimers' binding on metals had a median error of 47% (0.09 eV; always guessing the measured median gives 34%), too strong in 6 of 14, with the right sign in 10 of 11 changes over 0.1 eV. Lone atoms' binding, nearly all on metals, had a median error of 26% (0.53 eV; always guessing the measured median gives 15%), too strong in 21 of 26, with the right sign in 48 of 62 changes over 0.1 eV. Whether the flat cluster of six is the lower gave the observed wetting in 50 of 59 pairs, and wrongly said 'wets' in 9 and 'does not wet' in 0, while guessing that metals alone are wetted gets 50. No nitride, silica or passivated face was among these. A search of twice the effort from another seed, on 25 random pairs of this sort, ended over 0.1 eV lower for 8 of 129 structures and as much higher for 1 (by at most 1.2 eV, or 11% of that one's binding against free atoms). It found 6 forms that the first hadn't, and missed 3. With a denser mesh (and a metal one layer thicker) or a wider sheet, the binding per atom of 12 clusters of four against free atoms moved by at most 0.09 eV (2%). Heaped less flat moved by at most 0.11 eV (10% of its mean size), but for one case whose new search missed the lowest heap, by 2.0 eV.", "doubts": ["Some of these results are doubtful; see the notes after them."], "energies_eV": {"binding per atom, against lone adatoms": {"PBEsol": -0.15, "r²SCAN+rVV10": -0.08, "RPBE": -0.1}, "binding of the last atom, against a lone adatom": {"PBEsol": 0.11, "r²SCAN+rVV10": 0.29, "RPBE": 0.28}, "energy per atom over the bulk metal": {"PBEsol": 0.83, "r²SCAN+rVV10": 0.84, "RPBE": 0.86}, "binding per atom, against free atoms": {"PBEsol": 8.1, "r²SCAN+rVV10": 7.46, "RPBE": 6.62}}, "agreement_on_the_sign": {"binding per atom, against lone adatoms": "all 3 methods agree"}, "forms_not_found": {"heaped": "Of the heaped structures that PBEsol followed, 1 became flat."}, "structures_in_PBEsol": {"surface_cell_ang": [[11.91, 0.0], [-5.95, 8.42]], "flat": {"shape": "planar", "raised_atoms": 0, "distances_between_neighbours_ang": [3.18, 3.25], "each_atom's_nearest_in_the_slab_ang": ["Ru 2.33, Ru 2.43, Al 2.60", "Ru 2.34, Ru 2.36, Al 2.62", "Ru 2.29, Ru 2.37"], "heights_over_the_clean_slab's_highest_atom_but_H_ang": [1.82, 1.79, 1.81], "largest_move_of_a_slab_atom_but_H_ang": 0.23, "bader_charge_e": 0.85, "atoms'_Hirshfeld_moments_muB": [0.1, 0.1, 0.0], "moment_of_the_cell_muB": 0.3, "work_function_eV": 3.43, "binding_within_the_cluster_lifted_off_and_frozen_eV": 4.45, "binding_of_that_frozen_cluster_to_the_slab_eV": 19.85, "distance_to_its_periodic_image_ang": 5.4, "atoms_from_its_middle_ang": ["Ta -1.08 -0.88 0.01", "Ta -0.97 2.37 -0.02", "Ta 2.05 -1.48 0.00"], "nearest_slab_atoms_ang": ["Ru 3.46 -1.38 -1.80", "Ru -2.46 -1.46 -1.77", "Ru 0.50 2.82 -1.78", "Ru -2.51 2.75 -1.75", "Ru 0.48 -1.43 -1.77", "Al -1.01 0.71 -2.04", "Al 1.98 -3.63 -1.75", "Al 1.98 0.77 -1.73", "Al -1.01 4.93 -1.73", "Al -0.99 -3.63 -1.75"]}}, "lone_adatom": {"binding_against_the_free_atom_eV": {"PBEsol": 8.25, "r²SCAN+rVV10": 7.54, "RPBE": 6.72}, "in_PBEsol": {"each_atom's_nearest_in_the_slab_ang": ["Ru 2.29, Ru 2.29"], "heights_over_the_clean_slab's_highest_atom_but_H_ang": [1.73], "largest_move_of_a_slab_atom_but_H_ang": 0.1, "bader_charge_e": 0.29, "atoms'_Hirshfeld_moments_muB": [0.0], "moment_of_the_cell_muB": 0.0, "work_function_eV": 4.07}}, "free_atom's_unpaired_electrons": {"PBEsol": 3.0, "r²SCAN+rVV10": 3.0, "RPBE": 3.0}, "bulk_metal_cohesive_energy_eV": {"PBEsol": 8.93, "r²SCAN+rVV10": 8.31, "RPBE": 7.48}, "clean_slab_in_PBEsol": {"work_function_eV": 4.78}, "other_runs": "Those of the lone adatom, the clean slab and the other references are in this pair's record of two atoms, and each smaller cluster's in its own.", "notes_on_the_results": {"doubts": ["The program questioned the state or energy of the clean slab in r²SCAN+rVV10 (lower_energy_magnetic_state).", "The clean slab is magnetic in r²SCAN+rVV10, which may be an artefact, and the energies there include whatever of that magnetism the metal quenches."]}, "run_times": ["relaxations with a learned potential, and not DFT, 3 runs (67 atoms): 1 to 11 s each on one shared H100.", "search for a cluster's structures on the learned potential PET-MAD-S v1.6.0 (67 atoms): 308 s on 8 vCPUs (AMD EPYC).", "search for a cluster's structures on the learned potential PET-OMat-S v1.0.0 (67 atoms): 279 s on 8 vCPUs (AMD EPYC).", "PBEsol points of a first look at a cluster, in the DFT code, 4 runs (67 atoms): 10 to 11 s each on one H100.", "PBEsol points of a first look at a cluster (first steps chosen on PET-MAD-S v1.6.0, corrected to them), in the DFT code, 2 runs (67 atoms): 21 to 27 s each on one H100.", "PBEsol points of a first look at a cluster (first steps chosen on PET-OMat-S v1.0.0, corrected to them), in the DFT code, 3 runs (67 atoms): 16 to 26 s each on one H100.", "PBEsol points that relax a cluster (first steps chosen on PET-OMat-S v1.0.0, corrected to them), in the DFT code (67 atoms): 24 s on one H100.", "PBEsol points that relax a cluster, with the search for lower states (first steps chosen on PET-MAD-S v1.6.0, corrected to them), in the DFT code (67 atoms): 50 s on one H100.", "PBEsol points that relax a cluster, with the search for lower states, in the DFT code (67 atoms): 29 s on one H100.", "r²SCAN+rVV10 points that relax a cluster, with the search for lower states (first steps chosen on PET-MAD-S v1.6.0, corrected to them), in the DFT code (67 atoms): 55 s on one H100.", "RPBE points that relax a cluster, with the search for lower states (first steps chosen on PET-MAD-S v1.6.0, corrected to them), in the DFT code (67 atoms): 31 s on one H100.", "PBEsol single points of a cluster lifted off its slab, with the search for lower states, in the DFT code (3 atoms): 13 s on one H100."]}